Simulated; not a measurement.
{"material": "Fd-3m Ge(111) on Fd-3m Si(111)", "family": "junctions of semiconductors and insulators", "design": {"substrate": "Si", "film": "Ge", "fit": 1}, "method": "One abrupt interface between two stoichiometric slabs in vacuum, at 0 K, with the film strained to the substrate. Indices are on the axes of each space group's standard setting. Each crystal was relaxed beforehand in r²SCAN+rVV10 in VASP. The learned potential PET-MAD ranked its faces and endings, and with D3 chose the arrangement, and but for magnetic metals and some other magnets set the film's thinning and inner displacements and each slab's far face, which DFT holds as they are. r²SCAN+rVV10 in our DFT code (PAW, 480 eV, dipole correction) relaxed up to 6 Å on each side of the interface, and the same atoms of each slab alone, for up to three pairs of endings. The values are those of the pair with the highest work of separation less the cost of its two cuts, which is the potential's less what the bare slabs gain in DFT. A bare slab of diamond, Si, Ge or SiC is then run again, as a single point, from parallel spins on its atoms that lack a fourth neighbour. If that lowers it by over 0.02 J/m², the joined cell is run from the same start, in both directions. A cell that spin lowers by over 0.005 J/m², and leaves with a force of over 0.3 eV/Å, is relaxed again with it, and each cell's lowest state counts. That is done for the first pair of endings, and for any other that trails it by less than the first's bare slabs gain plus 0.15 J/m², and their ranking then counts each joined cell's gain too. Band edges are those of the unstrained bulk crystals in HSE06, plus any spin–orbit shift, lined up by the atoms' potentials in each slab's middle, and followed to the interface along any field there. The spin–orbit shifts of Ge are from r²SCAN in VASP.", "check_against_measurements": {"summary": "The valence offsets were compared with published measurements on 103 pairs, whatever face was measured, and the conduction offsets on 40, many of them derived from measured gaps. They were 0.91 and 0.93 eV off (root mean square). Half of the valence offsets were within 0.38 eV, but 19 missed by over 1 eV, and the worst by 3.9 eV. Sorted afterwards, those with a face that is said to be made neutral by a partly filled plane, or with a warning of a field, did no better than predicting no change, and those with a gap of over 6 eV were about 1.2 eV off. The work and the dipole are unchecked. About a fifth of the library was added after this comparison: most of its magnets, ordered alloys and semimetals, every crystal of over 24 atoms, and those with Pr, Nd or a noble gas.", "properties": {"valence offset": {"bar": "missed, with a mean error in a change of 0.92 eV, against a bar of 0.35 and 1.76 for predicting no change", "least_change_taken_as_resolved": "0.95 eV"}, "conduction offset": {"bar": "missed, with a mean error in a change of 0.70 eV, against a bar of 0.35 and 1.42 for predicting no change", "least_change_taken_as_resolved": "0.95 eV"}}}, "known_limit": "Our DFT code often warns that a k-mesh, which is shifted off Γ, lacks the crystal's symmetry. For 107 bulk crystals with that warning, the HSE06 gaps were within 0.1 eV of VASP's. Its effect on the slabs is untested.", "warnings": ["Nothing tests how far the two crystals would react in time, or whether this interface could be grown. Other faces, endings or oxygen contents can give very different values."], "caution": "Some of these results are doubtful; see the notes after them.", "substrate": {"formula": "Si", "space_group": "Fd-3m", "lattice_lengths_A": [5.431, 5.431, 5.431], "face": "(111)", "cells_in_the_ending": 1, "outer_planes_before_relaxing": "Si, Si at 0.8 Å", "hse06_gap_eV": 1.12, "r2scan_rvv10_gap_without_spin_orbit_coupling_eV": 0.72, "spin_orbit_coupling_included": false, "bare_ionisation_energy_eV": 5.18, "bare_electron_affinity_eV": 4.07}, "film": {"formula": "Ge", "space_group": "Fd-3m", "lattice_lengths_A": [5.658, 5.658, 5.658], "face": "(111)", "cells_in_the_ending": 1, "outer_planes_before_relaxing": "Ge, Ge at 0.8 Å", "note": "The lattice lengths are the unstrained crystal's, and the bare levels the strained film's.", "hse06_gap_eV": 0.67, "r2scan_rvv10_gap_without_spin_orbit_coupling_eV": 0.44, "spin_orbit_coupling_included": true, "bare_ionisation_energy_eV": 4.68, "bare_electron_affinity_eV": 4.01}, "fit": "1 cell of Ge(111) on 1 of Si(111), with [01-1] along [10-1], in 12.8 Å² and 32 atoms; the film is strained by −4.0% and −4.0% in the plane and +2.4% along its normal", "values": {"valence_offset_eV": 0.84, "conduction_offset_eV": 0.39, "work_of_separation_J_per_m2": 3.2, "shortest_distance_across_A": 2.39, "interface_dipole_eV": 0.33, "alignment": "staggered (type II), with the lower conduction edge in Si and the higher valence edge in Ge"}, "standard_errors": {}, "definitions": {"valence_offset_eV": "The film's valence edge less the substrate's.", "conduction_offset_eV": "The film's conduction edge less the substrate's.", "work_of_separation_J_per_m2": "The energy to part the interface into two relaxed slabs, with the film still strained.", "shortest_distance_across_A": "The shortest distance between an atom of the substrate and one of the film.", "interface_dipole_eV": "How far joining raises the film's levels against the substrate's, from where a common vacuum level puts them."}, "search": ["the learned potential PET-MAD, with D3's dispersion, relaxed 32 placings, and has a work of separation of 3.12 J/m² for this one", "Si ends, before relaxing and in one cell of its face, in Si, Si at 0.8 Å", "Ge ends, before relaxing and in one cell of its face, in Ge, Ge at 0.8 Å", "the far face of Si, away from the interface, is capped with hydrogen, which the count of atoms includes", "the far face of Ge, away from the interface, is capped with hydrogen, which the count of atoms includes"], "other_endings": [], "bonding": "shortest distance across 2.39 Å (Ge–Si, the film's atom first); contacts within 1.17 times their covalent radii and 0.7 Å of both atoms' shortest: Ge–Si 7.8 per nm² at 2.39 Å", "structure": {"cell_A": [[3.84, 0.0, 0.0], [-1.92, 3.326, 0.0], [0.0, 0.0, 64.0]], "symbols": "Si Si Si Si Si Si Si Si Si Si Si Si Si Si Si Si H Ge Ge Ge Ge Ge Ge Ge Ge Ge Ge Ge Ge Ge Ge H", "substrate_atoms": 17, "positions_from_the_learned_potential_A": [[0.01, 0.0, 9.0], [1.93, 1.11, 9.75], [1.93, 1.11, 12.1], [0.01, 2.22, 12.88], [-0.0, 2.22, 15.23], [0.0, 0.0, 16.01], [0.0, 0.0, 18.36], [1.92, 1.11, 19.15], [1.92, 1.11, 21.5], [0.0, 2.22, 22.28], [0.0, 2.22, 24.64], [0.0, 0.0, 25.42], [3.84, 0.0, 27.77], [1.91, 1.11, 28.55], [1.91, 1.11, 30.9], [-0.01, 2.22, 31.66], [0.01, 0.01, 7.5], [3.82, 0.01, 54.96], [-0.02, 2.23, 54.1], [-0.03, 2.22, 51.66], [1.89, 1.11, 50.77], [1.89, 1.11, 48.32], [1.89, 3.32, 47.43], [1.89, 3.32, 44.98], [-0.03, 2.21, 44.09], [-0.03, 2.21, 41.64], [1.89, 1.11, 40.74], [1.9, 1.1, 38.3], [1.9, 3.32, 37.4], [1.9, 3.32, 34.96], [-0.02, 2.21, 34.06], [3.82, 0.01, 56.5]], "relaxed_positions_A": [[0.01, 0.0, 9.0], [1.93, 1.11, 9.75], [1.93, 1.11, 12.1], [0.01, 2.22, 12.88], [0.0, 2.22, 15.23], [0.0, 0.0, 16.01], [0.0, 0.0, 18.36], [1.92, 1.11, 19.15], [1.92, 1.11, 21.5], [0.0, 2.22, 22.28], [0.0, 2.22, 24.64], [0.0, 0.0, 25.42], [3.84, -0.0, 27.77], [1.91, 1.11, 28.56], [1.91, 1.11, 30.91], [-0.01, 2.22, 31.69], [0.01, 0.01, 7.5], [3.82, 0.01, 54.94], [-0.02, 2.23, 54.08], [-0.02, 2.23, 51.64], [1.9, 1.12, 50.74], [1.89, 1.11, 48.3], [1.89, 3.33, 47.41], [1.89, 3.33, 44.96], [-0.03, 2.22, 44.06], [-0.03, 2.22, 41.61], [1.89, 1.11, 40.72], [1.9, 1.11, 38.28], [1.9, 3.32, 37.4], [1.9, 3.32, 34.97], [-0.01, 2.21, 34.08], [3.82, 0.02, 56.47]], "largest_force_eV_per_A": 0.01}, "spins_of_the_dangling_bonds": ["from a start with parallel spins, and in our DFT code's spheres, the one atom with a dangling bond on Si's joining face keeps 0.24 µB when it's bare, and next to none in the joined cell", "spin on the dangling bonds of its joining face lowers Si's bare slab by 0.20 J/m², once it's relaxed again", "from a start with parallel spins, and in our DFT code's spheres, the one atom with a dangling bond on Ge's joining face keeps 0.19 µB when it's bare, and next to none in the joined cell", "spin on the dangling bonds of its joining face lowers Ge's bare slab by 0.14 J/m²", "starting the dangling bonds with spin lowers the joined cell by next to nothing"], "notes_on_the_results": {"warnings": ["Alone, the slab of Si isn't fully reconstructed, and only its spins keep states out of the depths of its gap. Its bare levels, the dipole and the work may therefore be far from a real surface's, and so may the line-up where the crystals hardly bond.", "Alone, the slab of Ge has states deep in its gap, as a face that isn't fully reconstructed does. Its bare levels, the dipole and the work may therefore be far from a real surface's, and so may the line-up where the crystals hardly bond.", "The dangling bonds' spins were started only in the collinear ways that the method names, on structures that were found without them. r²SCAN often favours magnetism too much, and the real face may have none."]}, "run_times": ["structure search with the learned potential PET-MAD and D3 (32 atoms): 102 s on 16 vCPUs (AMD EPYC).", "r²SCAN+rVV10 potentials and edges of a bulk crystal in our DFT code, 2 runs (2 atoms): 3 to 5 s each on 16 vCPUs (AMD EPYC, Intel Xeon).", "HSE06 band edges of a bulk crystal in our DFT code, 2 runs (2 atoms): 4 to 6 s each on 16 vCPUs (AMD EPYC, Intel Xeon).", "r²SCAN+rVV10 relaxation of a slab in our DFT code, 3 runs (15 to 32 atoms): 15 to 79 s each on 16 vCPUs (AMD EPYC, Intel Xeon).", "r²SCAN+rVV10 single point of a slab in our DFT code, 3 runs (15 to 32 atoms): 5 to 21 s each on 16 vCPUs (AMD EPYC).", "r²SCAN+rVV10 single point of a slab, from further starts of its spins, in our DFT code, 5 runs (15 to 32 atoms): 18 to 91 s each on 16 vCPUs (AMD EPYC, Intel Xeon).", "r²SCAN+rVV10 relaxation of a slab, from further starts of its spins, in our DFT code (17 atoms): 39 s on 16 vCPUs (AMD EPYC).", "HSE06 band edges of Si, at listed points and over the zone, in our DFT code (2 atoms): 7 s on 16 vCPUs (AMD EPYC).", "HSE06 band edges of Ge, at listed points and over the zone, in our DFT code (2 atoms): 8 s on 16 vCPUs (AMD EPYC)."]}